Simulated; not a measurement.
{"subject": "Segregation of Cl to the (10-13)[1-210] symmetric tilt boundary of Ru (hcp)", "series": ["Guests at the (10-13)[1-210] symmetric tilt boundary of Ru (hcp), in which the guest changes", "Cl at the grain boundaries of Ru (hcp), in which the boundary changes", "Cl at the (10-13)[1-210] symmetric tilt boundary of hcp metals, in which the host changes"], "method": "Plane-wave PAW r²SCAN, at a cutoff of 450 eV, with no spin–orbit coupling, zero-point energy or entropy. The periodic cell has 132 sites and one guest for every 0.67 nm² of the boundary, 8.1 Å from its images. Its size is fixed, and its second boundary, whose atoms are held, is 13.5 Å away. The learned potential PET-MAD proposed forms at the boundary from 62 starts. r²SCAN relaxed 7 of those forms, mostly the likeliest to be lowest. The perfect crystal, in a cell of 96 sites, was searched likewise. The starts had the guest both on sites and in holes, and an atom that it replaces goes to the perfect crystal. A guest beside a vacancy wasn't tried, and a large one may lie lower there. Relaxations ran to 0.015 eV/Å, looser than the program's default, on 6 k-points with a Gaussian smearing of 0.25 eV. Each energy is a single point on 30 k-points, at a smearing of 0.15 eV, with a search for lower electronic states, extrapolated to no smearing. In those the program solves a few k-points and interpolates to the rest, which isn't its default, and the search's trials take a coarser mesh. The other cells' meshes are about as dense. The other methods are such single points on r²SCAN's lowest structures, scaled to their own volume of Ru: PBEsol (390 eV, lengths × 0.9954) and RPBE (390 eV, lengths × 1.0116). Neighbours are an element's atoms up to 1.25 times as far as its nearest. A segregation energy is a form's energy less that of the guest's lowest form in the perfect crystal, so a negative one means that the boundary binds it. Whether the guest would dissolve or precipitate isn't tested.", "known_errors": "In our tests on 14 cases in metals, twice the area moved the lowest segregation energy by 0.04 eV on average (6% of the mean size, and at most 0.20 eV), and the change in the work of separation by 0.05 eV on average (5% of the mean size, and at most 0.39 eV). Harder searches on other potentials found a form over 0.05 eV lower, in the bulk or at the boundary, in none of 40 random cases, and on the faces in 1 of 40.", "lab_check": "This sort missed its lab check, of segregation energies in metals. Differences between guests' enthalpies in one metal were off by 0.43 eV, or 139% of their measured size. The median of three of our higher-energy boundaries stood for a polycrystal. Ours is the lowest site's energy at 0 K, while a measurement is made hot, and averages over many sites.", "clean_boundary": {"method": "r²SCAN", "crystal": "hcp", "disorientation_deg": 62.47, "energy_J_m2": 0.772, "excess_volume_A": 0.11, "work_of_separation_J_m2": 5.85, "roomiest_hole_radius_A": 2.06, "roomiest_hole_radius_in_the_bulk_A": 1.89, "repeat_in_coincidence_cells": 1, "found_by": "A search of 1,768 trials on interatomic potentials, ranked by the learned PET-MAD, varied the grains' slide, the boundary's number of atoms and its repeat, at the crystal's composition. r²SCAN relaxed the lowest candidates, and this is the lowest of those that ended soundly, or the simplest that ties with it."}, "in_the_perfect_crystal": [{"form": "in place of Ru", "r²SCAN": {"site_without_the_guest": {"neighbours": "12 Ru at a mean 2.67 Å", "Voronoi_volume_A3": 13.5}, "guest_off_that_site_A": 0.53, "guest_to_neighbours_A": {"Ru": [2.31, 2.31, 2.31, 2.82, 2.82, 2.82, 2.82, 2.83, 2.83]}, "guest_Voronoi_volume_A3": 14.2, "largest_move_of_the_host_A": 0.08, "guest_Bader_charge_e": -0.48}}], "at_the_boundary": [{"form": "in place of Ru, 1.3 Å from the plane", "such_places_per_nm2": 9.0, "r²SCAN": {"site_without_the_guest": {"neighbours": "11 Ru at a mean 2.65 Å", "Voronoi_volume_A3": 13.8}, "guest_off_that_site_A": 0.57, "guest_to_neighbours_A": {"Ru": [2.35, 2.39, 2.42, 2.43, 2.8, 2.85, 2.86]}, "guest_Voronoi_volume_A3": 14.8, "largest_move_of_the_host_A": 0.14, "guest_Bader_charge_e": -0.53, "segregation_energy_eV": -1.41}}, {"form": "in place of Ru, on the plane (the roomiest site)", "such_places_per_nm2": 4.5, "r²SCAN": {"site_without_the_guest": {"neighbours": "12 Ru at a mean 2.73 Å", "Voronoi_volume_A3": 14.6}, "guest_off_that_site_A": 0.68, "guest_to_neighbours_A": {"Ru": [2.4, 2.41, 2.44, 2.59, 2.61, 2.99, 3.0]}, "guest_Voronoi_volume_A3": 15.6, "largest_move_of_the_host_A": 0.1, "guest_Bader_charge_e": -0.5, "segregation_energy_eV": -0.84}}, {"form": "in place of Ru, 1.6 Å from the plane", "such_places_per_nm2": 9.0, "r²SCAN": {"site_without_the_guest": {"neighbours": "12 Ru at a mean 2.69 Å", "Voronoi_volume_A3": 13.7}, "guest_off_that_site_A": 0.71, "guest_to_neighbours_A": {"Ru": [2.35, 2.35, 2.39, 2.4, 2.62, 2.88, 2.88]}, "guest_Voronoi_volume_A3": 14.6, "largest_move_of_the_host_A": 0.15, "guest_Bader_charge_e": -0.53, "segregation_energy_eV": -0.52}}, {"form": "in place of Ru, 0.9 Å from the plane", "such_places_per_nm2": 9.0, "r²SCAN": {"site_without_the_guest": {"neighbours": "12 Ru at a mean 2.69 Å", "Voronoi_volume_A3": 13.7}, "guest_off_that_site_A": 0.68, "guest_to_neighbours_A": {"Ru": [2.32, 2.33, 2.37, 2.44, 2.85, 2.86]}, "guest_Voronoi_volume_A3": 14.7, "largest_move_of_the_host_A": 0.17, "guest_Bader_charge_e": -0.51, "segregation_energy_eV": -0.47}}, {"form": "in place of Ru, on the plane (the tightest site)", "such_places_per_nm2": 4.5, "r²SCAN": {"site_without_the_guest": {"neighbours": "12 Ru at a mean 2.67 Å", "Voronoi_volume_A3": 13.4}, "guest_off_that_site_A": 0.53, "guest_to_neighbours_A": {"Ru": [2.3, 2.3, 2.34, 2.68, 2.68]}, "guest_Voronoi_volume_A3": 14.1, "largest_move_of_the_host_A": 0.12, "guest_Bader_charge_e": -0.5, "segregation_energy_eV": -0.38}}, {"form": "in place of Ru, 3.6 Å from the plane", "such_places_per_nm2": 9.0, "r²SCAN": {"site_without_the_guest": {"neighbours": "12 Ru at a mean 2.68 Å", "Voronoi_volume_A3": 13.6}, "guest_off_that_site_A": 0.56, "guest_to_neighbours_A": {"Ru": [2.3, 2.31, 2.31, 2.82, 2.83, 2.83, 2.84]}, "guest_Voronoi_volume_A3": 14.4, "largest_move_of_the_host_A": 0.1, "guest_Bader_charge_e": -0.49, "segregation_energy_eV": -0.13}}], "lowest_form": {"segregation_energy_eV": {"r²SCAN": -1.41, "PBEsol": -1.33, "RPBE": -1.25}, "agreement": "The methods agree on the sign. In r²SCAN, PBEsol and RPBE the boundary binds the guest. They span 0.16 eV, or 11% of the largest."}, "cohesion": {"method": "The cell is parted at the weakest cut that was found for the clean boundary (others may be as weak) by 13 Å of vacuum, with a dipole correction, and relaxed. The change in the work of separation is the guest's energy on the faces less that in its lowest form at the boundary (Rice and Wang's measure), so a positive one strengthens it and a negative one embrittles it. This is ideal brittle parting, with no plasticity, and it matters only as far as the guest gathers there. r²SCAN relaxed 4 of the potential's forms on the faces.", "lab_check": "This sort passed its lab check, of the sign of a guest's effect on cohesion in metals. Most of those measurements are loose, and the size of the change is unchecked.", "doubts": ["Some of these results are doubtful; see the notes after them."], "with_the_guest_in_its_lowest_form_on_or_just_under_either_face": {"form": "added, 1.8 Å beyond the outermost plane of a face", "r²SCAN": {"guest_to_neighbours_A": {"Ru": [2.4, 2.4]}, "largest_move_of_the_host_A": 0.08, "guest_Bader_charge_e": -0.52, "change_in_work_function_eV": 0.35, "segregation_energy_eV": -6.57}, "change_in_work_of_separation_eV_per_guest": {"r²SCAN": -5.16, "PBEsol": -4.93, "RPBE": -5.06}, "at_this_coverage": {"r²SCAN": {"J_m2": -1.24, "percent_of_the_clean_work": -21.2}}, "agreement": "The methods agree on the sign. In r²SCAN, PBEsol and RPBE it lowers the work of separation of the boundary. They span 0.23 eV, or 4% of the largest."}, "with_the_guest_left_where_that_cut_finds_it": {"form": "1.8 Å beyond the outermost plane of a face, with one Ru site left empty 4.6 Å away", "r²SCAN": {"site_without_the_guest": {"neighbours": "7 Ru at a mean 2.60 Å"}, "guest_off_that_site_A": 4.64, "guest_to_neighbours_A": {"Ru": [2.4, 2.4]}, "largest_move_of_the_host_A": 0.11, "guest_Bader_charge_e": -0.52, "change_in_work_function_eV": 0.29, "segregation_energy_eV": -5.75}, "change_in_work_of_separation_eV_per_guest": {"r²SCAN": -4.35, "PBEsol": -4.11, "RPBE": -4.33}, "at_this_coverage": {"r²SCAN": {"J_m2": -1.05, "percent_of_the_clean_work": -17.9}}, "agreement": "The methods agree on the sign. In r²SCAN, PBEsol and RPBE it lowers the work of this parting, which isn't the easiest. They span 0.24 eV, or 6% of the largest."}, "notes_on_the_results": {"doubts": ["In r²SCAN, on the faces, the cell without the guest is magnetic, which may be an artefact."]}}, "structure": {"about": "The lowest form at the boundary, relaxed in r²SCAN, in Å, from the guest outwards. The boundary is normal to z.", "cell": [[8.112, 0.0, 0.0], [4.056, 8.217, 0.0], [0.0, 0.0, 26.949]], "atoms": "Cl 0.00 0.00 0.00; Ru 0.00 -2.07 1.13; Ru 0.00 0.54 2.32; Ru -1.39 -1.52 -1.28; Ru 1.40 -1.51 -1.28; Ru 0.00 0.30 -2.78; Ru -2.80 0.53 -0.19; Ru 2.81 0.53 -0.19; Ru -1.38 2.53 1.10; Ru 1.39 2.53 1.10; Ru -1.35 2.31 -1.57; Ru 1.36 2.30 -1.57; Ru -2.71 -1.95 1.08; Ru 2.71 -1.95 1.08; Ru -2.69 0.52 2.32; Ru 2.69 0.52 2.32; Ru -2.69 0.28 -2.77; Ru 2.70 0.28 -2.77; Ru -1.36 -1.50 3.40; Ru 1.37 -1.50 3.40; Ru -1.35 -3.90 -0.27; Ru 1.36 -3.90 -0.26; Ru 0.00 -3.48 -2.51; Ru -4.05 -1.49 -1.25; Ru -1.35 -1.73 -3.94; Ru 1.36 -1.73 -3.94; Ru -1.35 2.27 3.69; Ru 1.36 2.27 3.69; Ru 0.00 2.72 -3.74; Ru -1.36 -3.91 2.41; Ru 1.37 -3.91 2.41; Ru 4.06 2.49 1.06; Ru 0.00 0.25 4.88; Ru 4.06 2.32 -1.57; Ru -2.69 -3.49 -2.51; Ru -1.35 0.71 -4.97; Ru 1.35 0.71 -4.97; Ru -2.70 2.73 -3.76; Ru 2.70 2.73 -3.76; Ru -4.05 -1.49 3.40; Ru -2.70 0.25 4.91; Ru 2.71 0.25 4.91; Ru -4.05 -3.92 -0.26; Ru 0.00 -3.51 4.64; Ru -4.05 -1.73 -3.93; Ru 4.06 2.27 3.69; Ru -4.05 -3.90 2.41; Ru 0.00 -1.28 -6.18; Ru 0.00 -3.72 -5.17; Ru -2.70 -3.50 4.66; Ru 4.06 0.71 -4.96; Ru -1.35 -1.75 6.07; Ru 1.35 -1.75 6.07; Ru 0.00 2.71 5.89; Ru 0.00 2.49 -6.37; Ru -2.70 -1.28 -6.18; Ru 2.71 -1.28 -6.18; Ru -5.41 -3.48 -2.51; Ru -2.70 -3.72 -5.16; Ru -2.70 2.71 5.89; Ru 2.70 2.71 5.89; Ru -1.35 0.70 7.10; Ru 1.35 0.70 7.10; Ru -2.70 2.49 -6.37; Ru 2.71 2.49 -6.37; Ru -4.05 -1.74 6.08; Ru -1.35 0.49 -7.59; Ru 1.35 0.49 -7.59; Ru -5.40 -3.50 4.66; Ru 0.00 -3.73 7.30; Ru 4.06 0.70 7.10; Ru -1.35 -3.28 -7.41; Ru 1.36 -3.27 -7.41; Ru -5.40 -3.72 -5.16; Ru 0.00 -1.30 8.31; Ru 4.06 0.49 -7.59; Ru -2.70 -3.73 7.30; Ru -2.70 -1.29 8.32; Ru 2.71 -1.29 8.32; Ru 0.00 2.48 8.51; Ru 0.00 -1.52 -8.83; Ru -4.05 -3.28 -7.40; Ru -1.35 2.95 -8.57; Ru 1.36 2.95 -8.57; Ru -2.70 2.49 8.51; Ru 2.71 2.49 8.51; Ru -2.70 -1.52 -8.84; Ru 2.71 -1.51 -8.84; Ru -5.41 -3.73 7.30; Ru -1.35 0.48 9.72; Ru 1.35 0.48 9.72; Ru 0.00 0.92 -9.79; Ru 4.06 2.95 -8.57; Ru -1.35 -3.28 9.54; Ru 1.36 -3.28 9.54; Ru -2.70 0.92 -9.79; Ru 2.71 0.92 -9.79; Ru 4.06 0.48 9.73; Ru -1.35 -3.54 -10.08; Ru 1.35 -3.54 -10.08; Ru -4.05 -3.28 9.54; Ru 0.00 -1.52 10.97; Ru -1.35 2.94 10.70; Ru 1.35 2.94 10.70; Ru -1.35 -1.13 -11.08; Ru 1.35 -1.13 -11.08; Ru -2.70 -1.52 10.97; Ru 2.71 -1.52 10.97; Ru -4.06 -3.53 -10.09; Ru -1.35 2.67 -11.15; Ru 1.35 2.67 -11.15; Ru 4.06 2.94 10.70; Ru -4.05 -1.13 -11.08; Ru 0.00 0.92 11.92; Ru 4.06 2.67 -11.15; Ru -2.70 0.92 11.93; Ru 2.71 0.92 11.93; Ru 0.00 0.70 -12.41; Ru -2.70 0.70 -12.41; Ru 2.71 0.70 -12.41; Ru 0.00 -3.07 -12.41; Ru 1.35 -3.54 12.22; Ru -1.35 -3.54 12.22; Ru -2.70 -3.07 -12.41; Ru -1.35 -1.13 13.21; Ru 1.35 -1.13 13.21; Ru -4.06 -3.54 12.22; Ru -1.35 2.67 13.29; Ru 1.35 2.67 13.29; Ru -4.05 -1.13 13.21; Ru -5.41 -3.07 -12.41; Ru 4.06 2.67 13.29"}, "run_times": ["relaxations with the learned potential PET-MAD, which propose the guest's sites, 3 runs (96 to 132 atoms): 72 to 339 s each on 16 vCPUs (AMD EPYC).", "r²SCAN relaxation, 14 runs (96 to 133 atoms): 79 to 1,706 s each on 8 vCPUs (AMD EPYC, Intel Xeon).", "r²SCAN single point, with a search for lower electronic states, in the DFT code, 2 runs (96 atoms): 659 to 835 s each on 8 vCPUs (AMD EPYC).", "PBEsol stresses of the perfect crystal, for its lattice, in the DFT code (2 atoms): 13 s on 16 vCPUs (AMD EPYC).", "PBEsol single point, with a search for lower electronic states, in the DFT code, 2 runs (96 atoms): 377 to 493 s each on 8 vCPUs (AMD EPYC).", "RPBE stresses of the perfect crystal, for its lattice, in the DFT code (2 atoms): 13 s on 16 vCPUs (AMD EPYC).", "RPBE single point, with a search for lower electronic states, in the DFT code, 2 runs (96 atoms): 423 to 478 s each on 8 vCPUs (AMD EPYC).", "r²SCAN single point, with a search for lower electronic states, in the DFT code, 7 runs (132 atoms): 970 to 1,813 s each on 16 vCPUs (AMD EPYC, Intel Xeon).", "PBEsol single point, with a search for lower electronic states, in the DFT code (132 atoms): 411 s on 16 vCPUs (AMD EPYC).", "PBEsol single point, with a search for lower electronic states, in the DFT code, 2 runs (132 atoms): 21 to 34 s each on one H200.", "RPBE single point, with a search for lower electronic states, in the DFT code (132 atoms): 443 s on 16 vCPUs (AMD EPYC).", "RPBE single point, with a search for lower electronic states, in the DFT code, 2 runs (132 atoms): 33 to 40 s each on one H200.", "r²SCAN relaxation, 5 runs (132 to 133 atoms): 13 to 23 s each on one H100.", "r²SCAN single point, with a search for lower electronic states, in the DFT code (132 atoms): 282 s on one H200.", "r²SCAN single point, with a search for lower electronic states, in the DFT code, 3 runs (132 to 133 atoms): 186 to 219 s each on one H100.", "PBEsol single point, with a search for lower electronic states, in the DFT code, 2 runs (132 to 133 atoms): 36 to 42 s each on one H100.", "RPBE single point, with a search for lower electronic states, in the DFT code, 2 runs (132 to 133 atoms): 40 to 43 s each on one H100."]}